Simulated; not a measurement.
{"series": "Local modes of N on a site of O paired with another defect, in hexagonal La₂O₃", "what_changes": "the partner, with the pair's charge", "about": "These values are gathered from the members' own records, and the series may have further members that aren't given here. A pair of members is compared in the methods that have both. The methods disagree on it if two put it in opposite orders, each by more than any stated margin, and it's otherwise too close to tell if one is within that margin. Signs are counted likewise. A percentage is null where the mean size is within the margin. Agreement between methods doesn't show that they're right.", "quantities": [{"quantity": "the harmonic wavenumber of the highest local vibrational mode of the defect's light atoms and their neighbours, in cm⁻¹", "methods_and_checks": ["Plane-wave PAW DFT in VASP, by finite displacements, in cells of 64 to 224 sites. Each method relaxes the defect itself, on one fixed lattice. A mode counts as local only outside the host's phonon bands, so a defect with none may still vibrate faster than one whose mode lies in a gap between them. Another method's value is for the mode that is highest in r²SCAN, though it may not be that method's own highest. It's r²SCAN's value times their ratio, which may be from a smaller cell or fewer k-points. A small v is a vacancy. For modes of heavier atoms, r²SCAN passed a check against 45 measured lines in semiconductors, with none in an oxide. It found no mode for one. Its harmonic values of the rest were 2.0% off on average and 9% at worst, and its changes between defects in one host were 8% off, with the right sign in 269 of the 270 that were over 3%. HSE06 was about 2% off, and PBEsol and RPBE 3 to 4% too low."], "members": [{"member": "N_O–v_La(+1)", "note": "In r²SCAN it lies 92% above the host's phonon bands. The light atom with the largest share is N (56%), which is nearest to O at 1.36 Å and O at 1.38 Å.", "r²SCAN": 1058.0, "HSE06": 1121.0, "PBEsol": 1043.0, "RPBE": 1017.0}, {"member": "N_O–v_La(+2)", "note": "In r²SCAN it lies 144% above the host's phonon bands. The light atom with the largest share is N (52%), which is nearest to O at 1.25 Å and O at 1.27 Å.", "r²SCAN": 1347.0, "HSE06": 1447.0, "PBEsol": 1322.0, "RPBE": 1300.0}, {"member": "N_O–v_La(+4)", "note": "In r²SCAN it lies 163% above the host's phonon bands. The light atom with the largest share is N (71%), which is nearest to O at 1.24 Å and O at 1.24 Å.", "r²SCAN": 1453.0, "HSE06": 1537.0, "PBEsol": 1439.0}, {"member": "N_O–v_O(-1)", "note": "In r²SCAN no such mode was found."}, {"member": "N_O–v_O(0)", "note": "In r²SCAN it lies 2% above the host's phonon bands, but so near them that the longest longitudinal optical waves, which the cell lacks, may reach it. The light atom with the largest share is N (62%), which is nearest to La at 2.33 Å and La at 2.34 Å.", "r²SCAN": 561.0, "HSE06": 564.0, "PBEsol": 541.0, "RPBE": 554.0}, {"member": "N_O–N_O(+2)", "note": "In r²SCAN it lies 169% above the host's phonon bands. The light atom with the largest share is N (51%), which is nearest to N at 1.26 Å and La at 2.70 Å.", "r²SCAN": 1482.0, "HSE06": 1553.0, "PBEsol": 1472.0, "RPBE": 1448.0}, {"member": "N_O–N_O(+3)", "note": "In r²SCAN it lies 241% above the host's phonon bands. The light atom with the largest share is N (50%), which is nearest to N at 1.18 Å and La at 2.59 Å.", "r²SCAN": 1884.0, "HSE06": 1982.0, "PBEsol": 1840.0, "RPBE": 1822.0}, {"member": "N_O–N_O(+4)", "note": "In r²SCAN it lies 308% above the host's phonon bands. The light atom with the largest share is N (50%), which is nearest to N at 1.11 Å and La at 2.70 Å.", "r²SCAN": 2251.0, "HSE06": 2409.0, "PBEsol": 2171.0, "RPBE": 2154.0}, {"member": "F_O–N_O(-2)", "note": "In r²SCAN it lies 5% above the host's phonon bands, but so near them that the longest longitudinal optical waves, which the cell lacks, may reach it. The light atom with the largest share is N (69%), which is nearest to La at 2.26 Å and La at 2.32 Å.", "r²SCAN": 582.0, "HSE06": 602.0, "PBEsol": 556.0, "RPBE": 574.0}, {"member": "F_O–N_O(0)", "note": "In r²SCAN it lies 3% above the host's phonon bands, but so near them that the longest longitudinal optical waves, which the cell lacks, may reach it. The light atom with the largest share is N (58%), which is nearest to La at 2.33 Å and La at 2.33 Å.", "r²SCAN": 570.0, "HSE06": 574.0, "PBEsol": 548.0, "RPBE": 558.0}, {"member": "Al_La–N_O(+2)", "note": "In r²SCAN it lies 87% above the host's phonon bands. The light atom with the largest share is N (54%), which is nearest to O at 1.38 Å and Al at 1.93 Å.", "r²SCAN": 1031.0, "HSE06": 1119.0, "PBEsol": 1048.0, "RPBE": 1005.0}, {"member": "Al_La–N_O(+4)", "note": "In r²SCAN it lies 114% above the host's phonon bands. The light atom with the largest share is N (64%), which is nearest to O at 1.34 Å and O at 1.37 Å.", "r²SCAN": 1179.0, "HSE06": 1249.0, "PBEsol": 1161.0, "RPBE": 1135.0}, {"member": "Al_La–N_O(-1)", "note": "In r²SCAN it lies 27% above the host's phonon bands. The light atom with the largest share is N (72%), which is nearest to Al at 1.86 Å and La at 2.41 Å.", "r²SCAN": 700.0, "HSE06": 702.0, "PBEsol": 678.0, "RPBE": 688.0}, {"member": "N_O–Si_La(+3)", "note": "In r²SCAN it lies 95% above the host's phonon bands. The light atom with the largest share is N (56%), which is nearest to O at 1.37 Å and Si at 1.81 Å.", "r²SCAN": 1076.0, "HSE06": 1174.0, "PBEsol": 1082.0, "RPBE": 1042.0}, {"member": "N_O–Si_La(-2)", "note": "In r²SCAN it lies 20% above the host's phonon bands. The light atom with the largest share is N (72%), which is nearest to Si at 1.80 Å and La at 2.56 Å.", "r²SCAN": 660.0, "HSE06": 680.0, "PBEsol": 645.0, "RPBE": 636.0}, {"member": "N_O–Si_La(0)", "note": "In r²SCAN it lies 57% above the host's phonon bands. The light atom with the largest share is N (64%), which is nearest to Si at 1.71 Å and La at 2.49 Å.", "r²SCAN": 867.0, "HSE06": 878.0, "PBEsol": 845.0, "RPBE": 848.0}, {"member": "Ge_La–N_O(+2)", "note": "In r²SCAN it lies 44% above the host's phonon bands. The light atom with the largest share is N (64%), which is nearest to O at 1.51 Å and Ge at 1.85 Å.", "r²SCAN": 793.0, "HSE06": 857.0, "PBEsol": 802.0, "RPBE": 769.0}, {"member": "Ge_La–N_O(0)", "note": "In r²SCAN it lies 39% above the host's phonon bands. The light atom with the largest share is N (86%), which is nearest to Ge at 1.79 Å and La at 2.47 Å.", "r²SCAN": 767.0, "HSE06": 776.0, "PBEsol": 740.0, "RPBE": 740.0}, {"member": "N_O–Sr_La(+3)", "note": "In r²SCAN it lies 96% above the host's phonon bands. The light atom with the largest share is N (58%), which is nearest to O at 1.36 Å and O at 1.37 Å.", "r²SCAN": 1084.0, "HSE06": 1154.0, "PBEsol": 1069.0, "RPBE": 1043.0}, {"member": "N_O–Zr_La(+3)", "note": "In r²SCAN it lies 95% above the host's phonon bands. The light atom with the largest share is N (54%), which is nearest to O at 1.37 Å and Zr at 2.24 Å.", "r²SCAN": 1076.0, "HSE06": 1141.0, "PBEsol": 1090.0, "RPBE": 1024.0}, {"member": "N_O–Zr_La(-2)", "note": "In r²SCAN it lies 7% above the host's phonon bands. The light atom with the largest share is N (26%), which is nearest to Zr at 2.09 Å and La at 2.68 Å.", "r²SCAN": 589.0, "HSE06": 610.0, "PBEsol": 576.0, "RPBE": 579.0}, {"member": "N_O–Zr_La(0)", "note": "In r²SCAN it lies 32% above the host's phonon bands. The light atom with the largest share is N (68%), which is nearest to Zr at 1.97 Å and La at 2.38 Å.", "r²SCAN": 731.0, "HSE06": 752.0, "PBEsol": 721.0, "RPBE": 714.0}, {"member": "Hf_La–N_O(+3)", "note": "In r²SCAN it lies 94% above the host's phonon bands. The light atom with the largest share is N (54%), which is nearest to O at 1.37 Å and Hf at 2.23 Å.", "r²SCAN": 1069.0, "HSE06": 1138.0, "PBEsol": 1079.0, "RPBE": 1031.0}, {"member": "Hf_La–N_O(-2)", "note": "In r²SCAN it lies 27% above the host's phonon bands. The light atom with the largest share is N (71%), which is nearest to Hf at 2.02 Å and La at 2.42 Å.", "r²SCAN": 699.0, "HSE06": 712.0, "PBEsol": 666.0, "RPBE": 675.0}, {"member": "Hf_La–N_O(0)", "note": "In r²SCAN it lies 37% above the host's phonon bands. The light atom with the largest share is N (69%), which is nearest to Hf at 1.96 Å and La at 2.38 Å.", "r²SCAN": 754.0, "HSE06": 771.0, "PBEsol": 739.0, "RPBE": 731.0}], "agreement": {"margin": 10.0, "all methods": {"on_each_member's_sign": {"agree": 24, "disagree": 0}, "on_each_pair's_order": {"agree": 263, "disagree": 1, "too_close_to_tell": 12}}, "HSE06 against r²SCAN": {"on_each_member's_sign": {"agree": 24, "disagree": 0}, "on_each_pair's_order": {"agree": 266, "disagree": 0, "too_close_to_tell": 10}, "mean_difference": 51.6, "mean_absolute_difference_as_percent_of_the_mean_size": 5.1, "mean_absolute_difference_in_changes_between_members_as_percent_of_their_mean_size": 10.1}, "PBEsol against r²SCAN": {"on_each_member's_sign": {"agree": 24, "disagree": 0}, "on_each_pair's_order": {"agree": 264, "disagree": 0, "too_close_to_tell": 12}, "mean_difference": -16.2, "mean_absolute_difference_as_percent_of_the_mean_size": 2.1, "mean_absolute_difference_in_changes_between_members_as_percent_of_their_mean_size": 4.6}, "RPBE against r²SCAN": {"on_each_member's_sign": {"agree": 23, "disagree": 0}, "on_each_pair's_order": {"agree": 243, "disagree": 0, "too_close_to_tell": 10}, "mean_difference": -31.4, "mean_absolute_difference_as_percent_of_the_mean_size": 3.2, "mean_absolute_difference_in_changes_between_members_as_percent_of_their_mean_size": 4.9}}}]}